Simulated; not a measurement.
{"title": "Ordered monolayers of R–PO(OH)₂ (R = octadecyl) on bare wurtzite ZnO(10-10)", "method": "Plane-wave PAW DFT in VASP 6.6.1, at 0 K with no vibrations. rev-vdW-DF2 relaxed the structures, and r²SCAN+rVV10, optB88-vdW and BEEF-vdW are single points on those. The three vdW-DFs use VASP's recommended PAW datasets at 500 eV, and r²SCAN+rVV10 harder ones at 600 eV. The single points have real-space projectors, a dipole correction and on a metal a finer mesh of k-points than the relaxations. Smearing is Gaussian, of 0.15 eV on a metal and otherwise 0.03, and energies are extrapolated to none. At each density, rigid molecules with extended chains were packed from random starts, the learned potential PET-MAD-S with D3 relaxed and varied the best of those, and DFT relaxed the lowest few. The free molecule is the lowest of up to four conformers, with its chain extended. A second search on the potential began from the lowest arrangements of the heads and their protons that it had found with ethyl tails.", "known_errors": "This kind of calculation missed our marks against measured monolayers, each of which was compared at its measured density, or else at the one with the lowest energy per molecule. For 33 layers the change of work function was off by 0.5 to 0.6 eV (69 to 87%, by the functional), mostly too negative, which is about as poor as guessing one value. Only 8 of those were measured from a clean face, and there rev-vdW-DF2 was off by 0.4 eV (56%). The tilts of 22 were off by 23° (109%), mostly too large. The thicknesses of 13 were off by 18%, and the densities of 18 by 19%, both mostly too small. The energies are unchecked. A second, harder search of 55 random layers found a packing over 0.1 eV lower for 3 of them, by up to 0.3 eV (16%). It moved their changes of work function, which depend strongly on the packing, by about 0.14 eV (12%) on average, and by up to 1.6 eV. Finer k-points moved 16 layers' energies by at most 0.02 eV (0.3% on average). The layer is a perfect crystal with at most three molecules in its cell, on a flat face. So small a cell can space the heads unevenly, which overstates a layer's crowding. A real layer has disordered chains, domains and pinholes, and may rebuild the face, as thiolates do on Cu, Ag and Au by binding adatoms. The search started from the stated form of the head, with acidic protons free to move, so another form may be lower. No barrier to forming the layer, or to its falling apart, was calculated. The energies leave out the entropy that a gas loses on binding, and any solvent, so they don't by themselves say which density forms. ", "face": {"name": "bare wurtzite ZnO(10-10)", "made": "The slab was cut from the bulk crystal, with 4 bilayers, of which the lowest 2 are held. Its back is bare and relaxed. It keeps the lattice constants of r²SCAN+rVV10, and was relaxed again in each layer's own cell."}, "molecule": {"formula": "C₁₈H₃₉O₃P", "smiles": "OP(=O)(O)CCCCCCCCCCCCCCCCCC", "R": "octadecyl"}, "equation": "R–PO(OH)₂ → RPO₃H* + H*", "notation": "* marks what is on the face, and a negative energy is downhill from the clean face and the gas. The H* is on one of the face's anions. A tilt is from the face's normal, and the thickness runs from the clean face's highest atom to each molecule's highest, both other than H, and is averaged over the cell's molecules. The change of work function is that of the vacuum level over the face, against that under the slab. It leaves out band bending.", "layers": [{"molecules_per_nm²": 3.98, "area_per_molecule_Å²": 25.1, "molecules_in_the_cell": 2, "k_points": "2×3", "energy_of_the_equation_per_molecule_eV": {"rev-vdW-DF2": -4.31, "r²SCAN+rVV10": -4.56, "optB88-vdW": -5.08, "BEEF-vdW": -3.66}, "energy_per_area_in_rev-vdW-DF2_eV_per_nm²": -17.1, "change_of_work_function_eV": {"rev-vdW-DF2": -0.33, "r²SCAN+rVV10": -0.22, "optB88-vdW": -0.33, "BEEF-vdW": -0.19}, "tilt_of_each_tail_degrees": [46, 46], "thickness_Å": 19.2, "gauche_bonds_within_the_cell's_tails": 0, "each_molecule's_bonds_to_the_face_Å": ["O–Zn 1.92, O–Zn 1.96", "O–Zn 1.91"], "packings_relaxed_with_the_potential": 476, "DFT's_other_packings_above_it_eV_per_molecule": [0.03, 0.04, 0.04], "doubts": ["Some of these results are doubtful; see the notes after them."], "notes_on_the_results": {"doubts": ["A proton has passed between the cell's heads, which hold 0 and 2 acidic H, so the equation gives only their average form."]}}, {"molecules_per_nm²": 2.98, "area_per_molecule_Å²": 33.5, "molecules_in_the_cell": 1, "k_points": "3×3", "energy_of_the_equation_per_molecule_eV": {"rev-vdW-DF2": -4.51, "r²SCAN+rVV10": -4.87, "optB88-vdW": -5.27, "BEEF-vdW": -3.83}, "energy_per_area_in_rev-vdW-DF2_eV_per_nm²": -13.5, "change_of_work_function_eV": {"rev-vdW-DF2": -0.56, "r²SCAN+rVV10": -0.48, "optB88-vdW": -0.56, "BEEF-vdW": -0.45}, "tilt_of_each_tail_degrees": [60], "thickness_Å": 15.1, "gauche_bonds_within_the_cell's_tails": 0, "each_molecule's_bonds_to_the_face_Å": ["O–Zn 1.94, O–Zn 1.95"], "packings_relaxed_with_the_potential": 240, "DFT's_other_packings_above_it_eV_per_molecule": [0.05, 0.05]}, {"molecules_per_nm²": 2.39, "area_per_molecule_Å²": 41.9, "molecules_in_the_cell": 2, "k_points": "1×3", "energy_of_the_equation_per_molecule_eV": {"rev-vdW-DF2": -4.57, "r²SCAN+rVV10": -4.83, "optB88-vdW": -5.28, "BEEF-vdW": -4.15}, "energy_per_area_in_rev-vdW-DF2_eV_per_nm²": -10.9, "change_of_work_function_eV": {"rev-vdW-DF2": -0.36, "r²SCAN+rVV10": -0.26, "optB88-vdW": -0.35, "BEEF-vdW": -0.24}, "tilt_of_each_tail_degrees": [63, 65], "thickness_Å": 13.3, "gauche_bonds_within_the_cell's_tails": 0, "each_molecule's_bonds_to_the_face_Å": ["O–Zn 1.93, O–Zn 1.96", "O–Zn 1.93, O–Zn 1.99"], "packings_relaxed_with_the_potential": 479, "DFT's_other_packings_above_it_eV_per_molecule": [0.02, 0.19], "notes_on_the_results": {"doubts": ["Protons moved as it relaxed. In each cell the molecules have given 3 to the face, where by the equation they give 2. The values are of the relaxed structure."]}}], "between_the_densities": {"molecules_per_nm²_with_the_lowest_energy_per_molecule": {"rev-vdW-DF2": 2.39, "r²SCAN+rVV10": 2.98, "optB88-vdW": 2.39, "BEEF-vdW": 2.39}, "one_density_is_within_0.05_eV_of_the_lowest_in_every_method": true, "energy_of_each_added_molecule_eV": {"from 2.39 to 2.98 per nm²": {"rev-vdW-DF2": -4.3, "r²SCAN+rVV10": -5.0, "optB88-vdW": -5.2, "BEEF-vdW": -2.6}, "from 2.98 to 3.98 per nm²": {"rev-vdW-DF2": -3.7, "r²SCAN+rVV10": -3.6, "optB88-vdW": -4.5, "BEEF-vdW": -3.1}}, "note": "An added molecule's energy is a small difference between two layers, which magnifies their errors several times."}, "structure_of_one_layer": {"molecules_per_nm²": 3.98, "cell_Å": [[-6.451, 5.196, 0.0], [-3.226, -5.196, 0.0], [0.0, 0.0, 54.0]], "atoms_Å": ["Zn -8.07 0.16 1.34 held", "O -4.84 1.97 1.00 held", "Zn -3.23 2.58 1.82 held", "O -6.46 -0.66 1.96 held", "Zn -6.45 5.18 3.88 held", "O -6.45 1.94 3.77 held", "Zn -4.84 2.56 4.68 held", "O -8.06 -0.67 4.76 held", "Zn -8.05 -0.04 6.64", "O -4.83 1.94 6.60", "Zn -6.46 2.52 7.57", "O -6.46 4.50 7.54", "Zn -6.40 -0.05 9.52", "O -6.47 1.93 9.48", "Zn -4.83 2.50 10.41", "O -8.10 -0.68 10.37", "Zn -4.84 0.16 1.34 held", "O -4.84 -3.22 1.00 held", "Zn -3.23 -2.62 1.82 held", "O -3.23 -0.66 1.96 held", "Zn -6.45 -0.02 3.88 held", "O -3.22 1.94 3.77 held", "Zn -4.84 -2.64 4.68 held", "O -4.84 -0.67 4.76 held", "Zn -4.83 -0.05 6.67", "O -4.83 -3.24 6.59", "Zn -3.21 2.53 7.60", "O -6.46 -0.66 7.63", "Zn -3.26 -0.06 9.59", "O -3.18 1.92 9.49", "Zn -4.80 -2.66 10.51", "O -4.85 -0.71 10.48", "Zn -1.62 0.16 1.34 held", "O -8.07 1.97 1.00 held", "Zn -6.45 2.58 1.82 held", "O -6.46 4.54 1.96 held", "Zn -3.23 -0.02 3.88 held", "O -3.22 -3.26 3.77 held", "Zn -8.06 2.56 4.68 held", "O -1.61 -0.67 4.76 held", "Zn -1.63 -0.02 6.64", "O -8.07 1.94 6.59", "Zn -3.22 -2.62 7.57", "O -3.21 -0.63 7.66", "Zn -6.46 5.19 9.36", "O -3.21 -3.25 9.44", "Zn -1.60 -2.74 10.52", "O -1.55 -0.71 10.43", "O -10.99 1.95 12.36", "P -9.64 1.30 12.87", "O -8.41 2.10 12.37", "O -9.60 -0.17 12.43", "C -9.70 1.48 14.67", "C -9.53 2.93 15.12", "C -10.00 3.20 16.56", "C -9.51 4.56 17.08", "C -10.19 5.03 18.37", "C -9.55 6.30 18.95", "C -10.29 6.88 20.16", "C -9.61 8.10 20.77", "C -10.38 8.72 21.94", "C -9.70 9.95 22.55", "C -10.49 10.57 23.70", "C -9.82 11.81 24.30", "C -10.62 12.43 25.45", "C -9.95 13.67 26.06", "C -10.75 14.29 27.21", "C -10.07 15.50 27.84", "C -10.87 16.11 28.99", "C -10.19 17.32 29.63", "H -8.41 -0.46 11.32", "H -10.68 1.07 14.99", "H -8.93 0.82 15.10", "H -8.47 3.22 15.01", "H -10.08 3.60 14.44", "H -11.11 3.17 16.59", "H -9.65 2.40 17.24", "H -8.42 4.50 17.24", "H -9.65 5.33 16.29", "H -11.26 5.22 18.17", "H -10.16 4.22 19.13", "H -8.50 6.07 19.24", "H -9.47 7.07 18.16", "H -10.41 6.10 20.93", "H -11.32 7.15 19.85", "H -9.46 8.87 19.98", "H -8.59 7.82 21.11", "H -10.53 7.95 22.72", "H -11.40 9.00 21.59", "H -8.69 9.66 22.91", "H -9.54 10.71 21.76", "H -11.50 10.85 23.34", "H -10.65 9.82 24.49", "H -9.66 12.56 23.51", "H -8.81 11.53 24.67", "H -10.78 11.68 26.24", "H -11.62 12.71 25.09", "H -8.94 13.39 26.43", "H -9.78 14.43 25.27", "H -11.75 14.58 26.84", "H -10.92 13.52 27.99", "H -9.91 16.28 27.06", "H -9.07 15.22 28.20", "H -11.87 16.40 28.62", "H -11.05 15.33 29.76", "H -9.21 17.04 30.06", "H -10.01 18.11 28.88", "H -10.80 17.75 30.44", "O -5.46 -0.15 12.84", "P -4.71 1.13 13.30", "O -4.75 2.28 12.30", "O -3.21 0.76 13.61", "C -5.47 1.65 14.83", "C -4.72 2.84 15.44", "C -5.39 3.35 16.71", "C -4.63 4.50 17.36", "C -5.38 5.11 18.54", "C -4.67 6.31 19.15", "C -5.45 6.95 20.30", "C -4.78 8.19 20.88", "C -5.57 8.81 22.03", "C -4.90 10.04 22.62", "C -5.69 10.66 23.77", "C -5.01 11.89 24.39", "C -5.80 12.51 25.53", "C -5.12 13.73 26.16", "C -5.92 14.34 27.30", "C -5.25 15.57 27.93", "C -6.05 16.19 29.07", "C -5.37 17.41 29.68", "H -2.50 1.30 13.10", "H -6.51 1.92 14.58", "H -5.49 0.79 15.52", "H -3.68 2.55 15.66", "H -4.67 3.65 14.69", "H -6.42 3.68 16.47", "H -5.50 2.52 17.43", "H -3.64 4.14 17.69", "H -4.44 5.29 16.61", "H -6.39 5.42 18.21", "H -5.54 4.34 19.32", "H -3.67 6.01 19.51", "H -4.49 7.07 18.37", "H -5.61 6.20 21.10", "H -6.47 7.21 19.94", "H -4.64 8.94 20.08", "H -3.76 7.92 21.23", "H -5.72 8.05 22.83", "H -6.58 9.08 21.68", "H -3.88 9.77 22.98", "H -4.75 10.80 21.83", "H -6.69 10.94 23.42", "H -5.84 9.90 24.56", "H -4.84 12.65 23.60", "H -4.00 11.60 24.75", "H -5.97 11.74 26.32", "H -6.81 12.79 25.17", "H -4.12 13.44 26.52", "H -4.95 14.49 25.37", "H -6.93 14.63 26.93", "H -6.09 13.58 28.09", "H -5.07 16.33 27.14", "H -4.25 15.28 28.30", "H -7.05 16.47 28.69", "H -6.23 15.42 29.85", "H -4.39 17.15 30.11", "H -5.20 18.19 28.92", "H -5.98 17.86 30.49", "H -5.17 -0.44 11.84", "H -1.22 -0.47 11.35"]}, "run_times": ["rev-vdW-DF2 relaxation of a molecule in VASP, with the learned potential PET-MAD-S choosing the steps, 3 runs (61 atoms): 573 to 789 s each on 32 vCPUs (AMD EPYC).", "single points of a molecule in VASP, in rev-vdW-DF2, optB88-vdW, BEEF-vdW (61 atoms): 480 s on 32 vCPUs (AMD EPYC).", "single points of a molecule in VASP, in r²SCAN+rVV10 (61 atoms): 666 s on 32 vCPUs (Intel Xeon).", "search over packings with the learned potential PET-MAD-S and D3, 20 runs (74 to 202 atoms): 765 to 3,057 s each on 32 vCPUs (AMD EPYC, Intel Xeon).", "rev-vdW-DF2 relaxation in VASP, with the learned potential PET-MAD-S choosing the steps, 13 runs (80 to 202 atoms): 617 to 4,259 s each on 32 vCPUs (AMD EPYC, Intel Xeon).", "rev-vdW-DF2 relaxation in VASP, with the learned potential PET-MAD-S choosing the steps, 6 runs (32 to 48 atoms): 457 to 1,063 s each on 16 vCPUs (AMD EPYC, Intel Xeon).", "single points in VASP, in rev-vdW-DF2, optB88-vdW, BEEF-vdW, 4 runs (80 to 202 atoms): 1,048 to 4,050 s each on 32 vCPUs (AMD EPYC).", "single points in VASP, in r²SCAN+rVV10, 6 runs (32 to 202 atoms): 680 to 5,668 s each on 32 vCPUs (AMD EPYC).", "single points in VASP, in rev-vdW-DF2, with spin, 3 runs (93 to 202 atoms): 552 to 2,478 s each on 32 vCPUs (AMD EPYC, Intel Xeon).", "single points in VASP, in rev-vdW-DF2, optB88-vdW, BEEF-vdW, 2 runs (32 to 48 atoms): 965 to 1,935 s each on 16 vCPUs (AMD EPYC, Intel Xeon).", "search over packings with the learned potential PET-MAD-S and D3, 10 runs (45 to 93 atoms): 221 to 606 s each on 16 vCPUs (AMD EPYC, Intel Xeon)."]}